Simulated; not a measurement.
{"formula": "Gd3ScO6", "space_group": "R-3", "property": "surface energy and band edges", "of": {"face": "(1 0 -1 1)", "terminations": ["O, with Gd at 0.20 Å beneath it as cut", "O, with Gd at 0.33 Å beneath it as cut"]}, "method": {"name": "r²SCAN on a slab", "program": "dft"}, "notes": ["The cut breaks 13.6 Gd–O (2.26 to 2.37 Å) and 2.3 Sc–O (2.11 Å) bonds per nm², for the two new faces together.", "The slab's two sides differ, so its energy and stress are their means, and any pair of numbers is in the order of the terminations.", "The slab is bare and stoichiometric. A learned potential (PET-OMat, with Tb for Gd) chose its cut.", "The remaining notes are on the crystal's structure and ground state.", "The gap in r²SCAN is typically 20 to 30% too narrow, by our tests.", "r²SCAN can choose the wrong magnetic order, or give one to a crystal that really has none."], "caution": "Some of these results are doubtful; see the notes after them.", "structure": {"cell": {"a": 9.583, "c": 11.069}, "sites": [["Gd", "18f", 0.0408, 0.2669, 0.2057], ["Sc", "3a", 0, 0, 0], ["Sc", "3b", 0, 0, 0.5], ["O", "18f", 0.0277, 0.1845, 0.8814], ["O", "18f", 0.0281, 0.2074, 0.404]], "relaxed_in": "r²SCAN", "starting_structure": "a guess, made by putting other elements into another crystal's structure, and relaxing or resizing it with learned potentials", "slab": {"atoms": 60, "thickness_A": 19.9, "surface_cell": {"a": 6.65, "b": 6.65, "gamma": 92.2}}}, "values": {"mean_surface_energy_J_per_m2": null, "ionisation_energy_eV": null, "electron_affinity_eV": null}, "ground_state": {"method": "r²SCAN", "program": "dft", "energy_above_hull_meV_per_atom": 0, "magnetic_order": "antiferromagnetic"}, "notes_on_the_results": {"notes": ["As cut, the slab has an electric field inside, from a polar cut or from charge that passes between its sides, and it wasn't relaxed. Another termination of this face needn't have one. Such a field tilts a slab's levels, and makes its energy depend on its thickness. So its figures are unreliable, and none is given as a value."], "on_the_method": {"known_error": "None applies, since it gives no value."}}, "run_times": {"this_property": ["The learned potential PET-OMat, first guess at the structure, which DFT may not use (20 atoms): 15 s on 4 vCPUs (AMD EPYC).", "The learned potential PET-OMat, screening and relaxations of candidate slabs, 6 runs: from 17 s (at most 96 atoms) to 3.4 min (at most 96 atoms, 12 faces) on 16 vCPUs, summing to 13 min.", "r²SCAN relaxation in a fixed cell, 6 runs (spin-polarised, cell with vacuum): from 2.1 min (60 atoms, 6 k-points, 7 steps) to 9.5 min (160 atoms, 3 k-points, 7 steps) on 16 vCPUs (AMD EPYC), summing to 32 min.", "r²SCAN single point, 17 runs (spin-polarised): from 13 s (20 atoms, 4×4×4 k-mesh) to 10 min (100 atoms, 12 k-points, cell with vacuum) on 16 vCPUs (AMD EPYC), summing to 61 min.", "r²SCAN single point (20 atoms, 48 k-points, spin-polarised): 61 s on 4 vCPUs (AMD EPYC).", "r²SCAN single point, 2 runs (spin-polarised, cell with vacuum): 9.1 min (60 atoms, 81 k-points) and 48 min (100 atoms, 54 k-points) on 32 vCPUs.", "r²SCAN single point with band energies, 3 runs (spin-polarised, cell with vacuum): from 8.7 min (100 atoms, 12 k-points, bands at 17 k-points) to 12 min (160 atoms, 4 k-points, bands at 11 k-points) on 16 vCPUs (AMD EPYC), summing to 33 min.", "r²SCAN single point with band energies, 2 runs (20 atoms, bands at 1 k-point, spin-polarised): 21 s (3×3×3 k-mesh) and 25 s (32 k-points) on 4 vCPUs (AMD EPYC).", "HSE06 single point with band energies (20 atoms, 3×3×3 k-mesh, bands at 3 k-points, spin-polarised): 71 s on 16 vCPUs (AMD EPYC).", "HSE06 single point, 3 runs (spin-polarised, cell with vacuum): from 60 min (60 atoms, 4 k-points) to 4.1 h (80 atoms, 4 k-points) on 32 vCPUs, summing to 8.4 h.", "Together these used 338 vCPU-hours.", "These runs were for 5 cuts of its faces together."]}}